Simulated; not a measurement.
{"formula": "Ba2Ni3Al9", "space_group": "C2/c", "property": "plasma frequency and Fermi velocity", "method": {"name": "r²SCAN", "program": "The DFT code and BoltzTraP2 26.3.1", "known_error": "In our tests on 28 metals, its plasma frequencies missed the measured ones by 13% in the median and were mostly too high, most of all in the magnets Fe and FeSn, at 1.7 and 2.6 times the measured."}, "notes": ["BoltzTraP2 interpolated the bands from 865 irreducible k-points. The sums over the Fermi surface are at 300 K, without spin–orbit coupling. The plasma frequency is Drude's, unscreened. All electrons are taken to have one mean free path λ, which isn't calculated. Correlations that make electrons heavier are left out."], "structure": {"cell": {"a": 13.403, "b": 7.626, "c": 10.819, "beta": 114.83}, "sites": [["Ba", "8f", 0.1699, 0.0839, 0.2495], ["Ni", "4c", 0.25, 0.25, 0], ["Ni", "8f", 0.0821, 0.2508, 0.5007], ["Al", "4e", 0, 0.3773, 0.25], ["Al", "8f", 0.0623, 0.0883, 0.9325], ["Al", "8f", 0.0918, 0.4157, 0.0307], ["Al", "8f", 0.0985, 0.3216, 0.7453], ["Al", "8f", 0.2222, 0.4225, 0.436]], "relaxed_in": "r²SCAN", "starting_structure": "a guess, made by putting other elements into a known structure and scaling its cell"}, "values": {"plasma_frequency_eV": 2.61, "rms_fermi_velocity_1e5_m_per_s": 4.21, "resistivity_times_mean_free_path_1e-16_ohm_m2": 32.4, "lowest_plasma_frequency_eV": 1.64, "highest_plasma_frequency_eV": 2.98, "resistivity_times_mean_free_path_along_best_axis_1e-16_ohm_m2": 25.3, "resistivity_times_mean_free_path_along_worst_axis_1e-16_ohm_m2": 71.8}, "ground_state": {"method": "r²SCAN", "program": "dft", "energy_above_hull_meV_per_atom": 196, "magnetic_order": "none"}, "notes_on_the_results": {"notes": ["The plasma frequency is 2.98 eV at 12° from the normal to the bc plane, 2.97 along b and 1.64 at 12° from c, with a root mean square of 2.61. On their own k-mesh, these sums have 0.26 states per eV and atom at the Fermi level.", "The resistivity times λ is 25.3 × 10⁻¹⁶ Ω m² along b, 25.6 at 11° from the normal to the bc plane and 71.8 at 11° from c, with a harmonic mean of 32.4."]}, "run_times": {"this_property": ["r²SCAN single point with band energies, 8 runs (28 atoms, 100 k-points): from 42 s (bands at 44 k-points) to 2.4 min (bands at 320 k-points) on 16 vCPUs (Intel Xeon), summing to 11 min.", "BoltzTraP2, band interpolation and Boltzmann transport, 4 runs (28 atoms, 7 bands): from 2 s (44 irreducible k-points) to 5 s (865 irreducible k-points) on 4 vCPUs (AMD EPYC), summing to 14 s.", "Together these used 2.9 vCPU-hours."]}}